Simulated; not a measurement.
{"property": "segregation of a dopant, solute or vacancy to a planar fault", "host": "RuAl", "host_structure": "B2", "fault": "top of the slip by [0 0 1] on (1 1 0)", "guest": "V on a site of Ru", "series": ["Guests on sites of Ru at the top of the slip by [0 0 1] on (1 1 0) in B2 RuAl"], "definition": "A segregation energy is that of the cell with the guest at a site, less that with it at the reference, 9.5 Å from the fault's middle. A negative one means that the fault binds the guest. The crystal has slipped by 0.50 of the vector, where its energy is highest, so a negative one lowers the barrier to slip.", "method": "r²SCAN, with plane waves and PAW, in a fixed periodic cell of 120 sites, in which the faults lie 21 Å apart and the guest 8.4 Å from its images. The learned potential PET-MAD, which knows no charge, relaxed 15 starts, with the guest or its neighbours pushed off each site. r²SCAN relaxed every atom, from each ideal site, keeping each start's symmetry, with each atomic plane's centre held sideways. The plane waves faded out smoothly about a cutoff of 450 eV, with Gaussian smearing of 0.2 eV, and energies are taken to zero width. It was relaxed on 3×3×1 k-points, and its energy is on 9×8×3. The DFT code's search for lower electronic states ran on each final structure, on the coarser mesh, and included magnetic ones. PBEsol and RPBE repeated the main sites as single points on r²SCAN's structures, at 360 and 360 eV. The structures were scaled by 0.998 for PBEsol and 1.013 for RPBE, which brings the pure host to that functional's own volume. There is no spin–orbit coupling, and no vibration or temperature. Neighbours are listed out to 3.15 Å, or to 1.22 times the nearest one's distance if that is more. The ideal sites, and any forms of the potential's, were relaxed both from a moment of 2 μB on the guest and from none.", "known_errors": "These segregation energies haven't been checked against measurements. Wider or longer cells, or denser k-meshes, moved the energies of ten substitutional solutes in nonmagnetic elemental metals by 0.005 eV (5%) on average, and at most by 0.02. Larger cells weren't tried in compounds. A search with three times the starts and no symmetry changed one of 13 cases drawn at random, none of them an interstitial, by over 0.01 eV. That was Ni in TiN, by 0.06, which can leave its site in several directions. A metal's expansion is an estimate, corrected by the finer mesh's stress and a guessed stiffness, and can differ by 0.05 Å from its relaxed structure's.", "doubts": ["Some of these results are doubtful; see the notes after them."], "segregation_energy_on_the_site_nearest_the_fault's_middle_eV": {"r2SCAN": -0.168, "PBEsol": -0.146, "RPBE": -0.142}, "agreement": "The methods agree on the sign. They span 0.026, or 17% of their mean size.", "sites": [{"height_ang": -0.91, "segregation_energy_eV": {"r2SCAN": -0.168, "PBEsol": -0.146, "RPBE": -0.142}, "r2SCAN": {"without_the_guest": {"neighbours_ang": "1 Al at 2.441, 4 Al at 2.602, 2 Al at 2.675, 2 Ru at 2.983, 2 Ru at 3.102", "bader_charge_e": -1.7, "moment_muB": 0.39}, "neighbours_ang": "1 Al at 2.495, 4 Al at 2.691, 2 Al at 2.773, 1 Ru at 2.851, 1 Ru at 2.859, 2 Ru at 3.118", "move_off_the_site_ang": 0.06, "bader_charge_e": 0.67, "moment_muB": 1.93, "segregation_on_the_coarser_mesh_eV": -0.135}}, {"height_ang": -3.19, "segregation_energy_eV": {"r2SCAN": 0.138, "PBEsol": 0.041, "RPBE": 0.059}, "r2SCAN": {"without_the_guest": {"neighbours_ang": "2 Al at 2.470, 6 Al at 2.583, 2 Ru at 2.954, 2 Ru at 2.983, 2 Ru at 3.102", "bader_charge_e": -2.39, "moment_muB": 0.03}, "neighbours_ang": "2 Ru at 2.457, 2 Al at 2.579, 6 Al at 2.719, 1 Ru at 2.924, 1 Ru at 2.934", "move_off_the_site_ang": 0.33, "bader_charge_e": 0.78, "moment_muB": 0.11, "segregation_on_the_coarser_mesh_eV": 0.128}}, {"height_ang": -5.26, "segregation_energy_eV": {"r2SCAN": -0.085}, "r2SCAN": {"without_the_guest": {"neighbours_ang": "6 Al at 2.585, 2 Al at 2.595, 2 Ru at 2.954, 2 Ru at 2.983, 2 Ru at 3.007", "bader_charge_e": -2.11, "moment_muB": -0.01}, "neighbours_ang": "1 Ru at 2.461, 1 Al at 2.615, 2 Al at 2.653, 2 Ru at 2.699, 1 Al at 2.734, 1 Al at 2.747, 2 Al at 2.794, 1 Al at 2.861, 2 Ru at 3.048", "move_off_the_site_ang": 0.26, "bader_charge_e": 0.85, "moment_muB": -0.14, "segregation_on_the_coarser_mesh_eV": -0.08}}, {"height_ang": -7.4, "segregation_energy_eV": {"r2SCAN": 0.012}, "r2SCAN": {"without_the_guest": {"neighbours_ang": "4 Al at 2.580, 4 Al at 2.584, 2 Ru at 2.969, 2 Ru at 2.983, 2 Ru at 3.007", "bader_charge_e": -2.14, "moment_muB": -0.01}, "neighbours_ang": "2 Ru at 2.591, 2 Al at 2.628, 2 Al at 2.718, 2 Al at 2.723, 2 Al at 2.807, 1 Ru at 2.841, 1 Ru at 2.863, 2 Ru at 3.105", "move_off_the_site_ang": 0.22, "bader_charge_e": 0.82, "moment_muB": 0.0, "segregation_on_the_coarser_mesh_eV": 0.0}}, {"height_ang": -9.49, "role": "the reference", "stands_at_eV": 0.0, "r2SCAN": {"without_the_guest": {"neighbours_ang": "6 Al at 2.583, 2 Al at 2.592, 2 Ru at 2.969, 2 Ru at 2.983, 2 Ru at 2.992", "bader_charge_e": -2.1, "moment_muB": 0.01}, "neighbours_ang": "2 Ru at 2.575, 1 Al at 2.627, 1 Al at 2.634, 2 Al at 2.715, 2 Al at 2.722, 1 Al at 2.805, 1 Al at 2.811, 1 Ru at 2.849, 1 Ru at 2.885, 2 Ru at 3.109", "move_off_the_site_ang": 0.23, "bader_charge_e": 0.83, "moment_muB": 0.06}}], "clean_fault_r2SCAN": {"energy_mJ_per_m2": 1130, "expansion_along_the_normal_ang": 0.31, "volume_for_each_site_ang3": 13.47}, "perfect_crystal_r2SCAN": {"space_group": "Pm-3m (221)", "unstrained_cell_to_which_the_indices_refer": {"a_ang": 2.983, "b_ang": 2.983, "c_ang": 2.983, "alpha": 90.0, "beta": 90.0, "gamma": 90.0}, "bulk_modulus_at_fixed_shape_and_sites_GPa": 220}, "structures_r2SCAN": {"about": "The atoms are those nearest the guest, in Å from it, with z along the fault's normal.", "cell_ang": [[0.0, 8.438, 0.0], [-8.95, 0.0, 0.0], [-1.492, 0.0, 21.407]], "at_a_height_of_-0.91_ang": ["V 0.000 0.000 0.000", "Al -0.005 0.000 2.495", "Al 1.527 -2.184 -0.372", "Al 1.527 2.184 -0.372", "Al -1.531 -2.183 -0.372", "Al -1.531 2.183 -0.372", "Al 1.504 0.000 -2.328", "Al -1.511 0.000 -2.326", "Ru 2.850 0.000 -0.061", "Ru -2.858 0.000 -0.057", "Ru -0.002 -2.093 -2.311", "Ru -0.002 2.093 -2.311", "Ru 1.499 -2.084 2.072", "Ru 1.499 2.084 2.072", "Ru -1.504 -2.084 2.072", "Ru -1.504 2.084 2.072", "Al 2.992 0.000 2.384", "Al -2.994 0.000 2.387", "Ru -0.002 4.219 -0.064", "Ru 2.985 -2.105 -2.338", "Ru 2.985 2.105 -2.338", "Ru -2.989 -2.107 -2.339", "Ru -2.989 2.107 -2.339", "Ru -0.003 0.000 -4.407", "Ru 1.508 0.000 4.388", "Ru -1.513 0.000 4.390"], "at_the_reference": ["V 0.000 0.000 0.000", "Ru 0.010 -1.928 1.707", "Ru 0.010 1.928 1.707", "Al -1.635 0.000 2.057", "Al 1.656 0.000 2.049", "Al -1.553 -2.208 -0.291", "Al -1.553 2.208 -0.291", "Al 1.574 -2.201 -0.291", "Al 1.574 2.201 -0.291", "Al -1.484 0.000 -2.380", "Al 1.506 0.000 -2.374", "Ru -2.840 0.000 -0.219", "Ru 2.877 0.000 -0.221", "Ru 0.011 -2.077 -2.313", "Ru 0.011 2.077 -2.313", "Ru 0.013 0.000 4.002", "Ru -2.973 -2.122 1.850", "Ru -2.973 2.122 1.850", "Ru 2.996 -2.121 1.850", "Ru 2.996 2.121 1.850", "Ru 0.013 4.219 -0.227", "Ru -2.979 -2.103 -2.375", "Ru -2.979 2.103 -2.375", "Ru 3.001 -2.103 -2.376", "Ru 3.001 2.103 -2.376", "Ru 0.012 0.000 -4.449", "Al -1.479 -2.104 3.949", "Al -1.479 2.104 3.949", "Al 1.502 -2.104 3.948", "Al 1.502 2.104 3.948"]}, "notes_on_the_results": {"doubts": ["The guest's moment differs by over 1 μB between sites, so their energies are of unlike magnetic states.", "r²SCAN gave the host's atoms moments of up to 0.39 μB, though it isn't a magnet, and magnetised the fault even without a guest. It tends to overstate metals' magnetism.", "This is the straight path's top. Without a guest, a path that relaxes sideways is 9% lower in r²SCAN."]}, "run_times": ["r²SCAN relaxation of the perfect crystal, in the DFT code (2 atoms): 15 s on 8 vCPUs (AMD EPYC).", "r²SCAN single points of the perfect crystal, in the DFT code (20 atoms): 61 s on 8 vCPUs (AMD EPYC).", "r²SCAN relaxations and single points along a slip, in the DFT code (20 atoms): 681 s on 16 vCPUs (AMD EPYC).", "a search of a guest's sites and forms on the learned potential PET-MAD (120 atoms): 69 s on 16 vCPUs (AMD EPYC).", "r²SCAN runs of the wide cell without a guest, in the DFT code, 2 runs (120 atoms): 212 to 501 s each on 16 vCPUs (AMD EPYC 9755, Intel Xeon).", "r²SCAN relaxation and single point of a guest at one site, in the DFT code, 7 runs (120 atoms): 1,360 to 5,474 s each on 32 vCPUs (AMD EPYC, AMD EPYC 9755, Intel Xeon, Intel Xeon 6975P-C).", "r²SCAN relaxation and single point of a guest at one site, in the DFT code, 3 runs (120 atoms): 120 to 136 s each on one H100.", "PBEsol search for the perfect crystal's volume, in the DFT code (2 atoms): 6 s on 8 vCPUs (AMD EPYC).", "PBEsol single points on r²SCAN's structures, in the DFT code, 3 runs (120 atoms): 25 to 28 s each on one H100.", "RPBE search for the perfect crystal's volume, in the DFT code (2 atoms): 9 s on 8 vCPUs (AMD EPYC).", "RPBE single points on r²SCAN's structures, in the DFT code, 3 runs (120 atoms): 29 to 34 s each on one H100."]}